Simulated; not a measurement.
{"reaction": "Ru(C2H5)Cp(CO)2 + Si(O)(OSiH3)3 → Ru(C2H4)Cp(CO)2 + Si(OH)(OSiH3)3", "site": "Si(O)(OSiH3)3 stands for a non-bridging oxygen, which is an Si–O radical. The surface is silica.", "what": "Abstraction. It breaks C–H, and makes O–H.", "abbreviations": {"Cp": "cyclopentadienyl, C5H5"}, "about": "In area-selective deposition, unwanted growth often starts at a few sites or flaws of the surface that should stay bare. This is one first reaction at such a site, of a precursor, a fragment of one, an inhibitor, a co-reactant or a by-product. The second reactant is a small molecule that stands for one site of a surface, and its other groups only cap the bonds that would go on into the solid. It's free in the gas, so it lacks the solid's stiffness, crowding and neighbouring sites, and a cap that bends round and binds can set a value or a trend. Each molecule is taken as a monomer, though some dimerise, as many of Al's do. The entropies and rates are those of two free molecules, so they don't give a chance of sticking to a surface. The reaction was listed by rule, so the same pair may react faster in another way, and its molecules may never have been made. A complex may be held by a cap, and needn't be the lowest. Formulas show which atoms were joined at the start, and no multiple bonds.", "method": {"program": "PySCF 2.15.1, in Gaussian basis sets with density fitting. Elements beyond Kr have scalar-relativistic core potentials, and lighter ones no relativity.", "search": "The learned potential OrbMol-v2 searched each molecule's shapes, conformers and spins. It sought the path from random guesses with the bonds half made, and by drawing the free molecules together, and followed each saddle down on both sides. Isomers of one complex are taken to interconvert freely.", "structures": "The lowest few forms of each molecule and the lowest path's saddles were relaxed in ωB97X-D3(BJ), in def2-TZVP with def2-SVP on C and H. So were that path's intermediates, and the reactants' complex and the deepest one where the potential binds them by over 34 kJ/mol, in one whole spin. That functional also gave the harmonic vibrations (by finite differences), the dipoles, the Mayer bond orders and the Hirshfeld charges, whose free atoms are spherical, spin-restricted Hartree–Fock ones.", "energies": "Single points on those structures in def2-TZVPD, with no counterpoise correction. ωB97M-V is the main method, and each molecule has the spin that is lowest in it. Open shells are unrestricted, and so is a singlet saddle, pair's complex or molecule with a partly filled d shell, where ωB97X-D3(BJ) finds that lower. Those states were tested for stability only in that functional, from which the others start. The d⁰ molecules of Cr, Ru and Os were tested too, unless a doubt says otherwise, but are taken as open shells only where all four functionals prefer that by 8 kJ/mol or more, since exact exchange favours it. Other singlet molecules are restricted and untested. r²SCAN has no exact exchange, and usually puts barriers too low. Spin–orbit coupling is left out, but for the levels of free O, OH and halogen atoms, which are from separate first-order PBE0 runs in our DFT code.", "thermal_terms": "Ideal gases at 1 bar, of rigid rotors with unscaled harmonic vibrations, each in one conformer. The entropy of modes under about 100 cm⁻¹ is damped by Grimme's formula. All the methods share these terms.", "rates": "Transition-state theory from the free reactants over each saddle, with Eckart's tunnelling. That is in series with their meeting, as hard spheres 5 Å across, and with the products' parting, by detailed balance with such a meeting (or for a single product, with its falling apart at kT/h). They're forward rates, in the limit of high pressure, with any complex in a steady state. An error of 10 kJ/mol changes one eightfold at 300 °C. The shared entropies' error can be tenfold too, and isn't in the spread."}, "known_errors": ["Against measurements on small molecules, ωB97M-V missed three of our five marks. Its reaction enthalpies are off by 7 kJ/mol on average (8%) in 27 cases with no transition metal, which passed, and by 20 (24%) in 14 with one, which missed. Its 16 rates of abstraction are off threefold on average, which passed. Its 12 other rates are off twentyfold, and their changes between like cases by 106%, which missed. The worst are its only two of transition metals: Ti(NMe2)4 with NH3 is ten million times too slow, for no known reason, and Fe(CO)4 with H2, which changes spin, 20,000 times too fast. Its 20 activation energies are off by 7 kJ/mol (42%), which missed. In that order CCSD(T), which lacks that Ti case, is off by 6%, 16%, elevenfold, eightfold and 21%. Four more cases have no calculated rate. Nearly all the rates are of silanes and germanes, and none is of Mo, W, Ru, Rh or Ir, nor of an exchange between centres, a silylation, an addition to an oxo or a transfer of O.", "In 47 random cases with a rate, most of them small, a separate search from other random starts gave one over ten times higher in 1 (2%), by 300,000 times, and over ten times lower in 2.", "DFT refines only the potential's lowest saddle for a stage, unless that fails. ", "No site's model was checked against a measurement on a surface. So a small difference between two sites may be chance."], "molecules": {"Ru(C2H5)Cp(CO)2": {"spin": "singlet", "reacting_bonds": ["C–H 1.10 Å, order 0.97"], "charges_e": ["Ru +0.33", "C -0.14"], "dipole_D": 2.94, "symmetry_number": 1}, "Si(O)(OSiH3)3": {"spin": "doublet", "dipole_D": 1.33, "symmetry_number": 1}, "Ru(C2H4)Cp(CO)2": {"spin": "doublet", "charges_e": ["Ru +0.32"], "dipole_D": 2.75, "symmetry_number": 1}, "Si(OH)(OSiH3)3": {"spin": "singlet", "reacting_bonds": ["O–H 0.96 Å, order 0.93"], "charges_e": ["O -0.31"], "dipole_D": 0.85, "symmetry_number": 1}}, "reaction_enthalpy_at_298_K_kJ_mol": {"ωB97M-V": -124.7, "PW6B95-D3(BJ)": -128.5, "PBE0-D3(BJ)": -126.4, "r²SCAN-D4": -131.3, "range": "6.6 kJ/mol, 5% of their mean size", "signs": "agree"}, "of_which_zero_point_kJ_mol": -7.8, "reaction_entropy_at_298_K_J_mol_K": 3.2, "ωB97M-V_reaction_free_energy_at_1_bar_kJ_mol": {"100 °C": -126.2, "200 °C": -127.4, "300 °C": -128.8, "400 °C": -130.5}, "paths": [{"whole_spin": "doublet", "tries": 88, "path": "The lowest found. A lower one may exist.", "stages": [{"no_barrier": "On the potential the free reactants can fall together into the products' complex with no barrier. ωB97X-D3(BJ) single points at 18 places on that approach, from -5 to -133 kJ/mol over those molecules in their lowest spins, show none over 4 kJ/mol, though one between two of them wouldn't show, and that functional and basis tend to bind more than ωB97M-V does."}], "lowest_complexes_found": [{"what": "the products' complex", "enthalpy_over_the_free_reactants_at_298_K_kJ_mol": {"ωB97M-V": -155.2, "PW6B95-D3(BJ)": -159.3, "PBE0-D3(BJ)": -159.0, "r²SCAN-D4": -159.1, "range": "4.1 kJ/mol, 3% of their mean size", "signs": "agree"}, "entropy_at_298_K_J_mol_K": -205.4, "parting": ["C–H 2.20 Å, order 0.10"], "forming": ["O–H 0.97 Å, order 0.89"], "charge_on_the_first_reactants_atoms_e": 0.23, "spin_on_them": 0.97}, {"what": "the reactants' complex", "enthalpy_over_the_free_reactants_at_298_K_kJ_mol": {"ωB97M-V": -115.3, "PW6B95-D3(BJ)": -110.7, "PBE0-D3(BJ)": -96.7, "r²SCAN-D4": -101.4, "range": "18.6 kJ/mol, 18% of their mean size", "signs": "agree"}, "entropy_at_298_K_J_mol_K": -223.8, "parting": ["C–H 1.10 Å, order 0.97"], "forming": ["O–H 5.23 Å, order 0.00"], "other_bonds_between_the_two": ["Ru–O 2.43 Å, order 0.39"], "charge_on_the_first_reactants_atoms_e": 0.56, "spin_on_them": 0.78}]}], "rates": {"no_saddle": "The methods enter only by the reaction's free energy, so their agreement says nothing of the rate's error.", "°C": [100, 200, 300, 400], "log10_rate_constant_cm3_per_molecule_and_s": {"hard spheres": [-9.7, -9.6, -9.6, -9.5]}, "ωB97M-V_log10_chance_per_collision": [0.0, 0.0, 0.0, 0.0], "ωB97M-V_limited_at_300_°C_by": "the reactants' meeting, so this is only a ceiling, and the need to line up can make the real rate far lower"}, "run_times": ["search over shapes, conformers and spins, with the learned potential OrbMol-v2, 4 runs (17 to 22 atoms): 46 to 219 s each on 4 vCPUs (AMD EPYC, Intel Xeon).", "ωB97X-D3(BJ) relaxations and vibrations, and single points in four functionals, in PySCF, 2 runs (21 to 22 atoms): 4,046 to 11,334 s each on 8 vCPUs (AMD EPYC, Intel Xeon).", "ωB97X-D3(BJ) relaxations and vibrations, and single points in four functionals, in PySCF, 2 runs (17 to 18 atoms): 841 to 2,027 s each on 16 vCPUs (AMD EPYC, Intel Xeon).", "search for a reaction's path, with the learned potential OrbMol-v2 (39 atoms): 1,698 s on 16 vCPUs (AMD EPYC).", "ωB97X-D3(BJ) single points along a path, in PySCF (39 atoms): 17,505 s on 32 vCPUs (AMD EPYC).", "ωB97X-D3(BJ) relaxation of a complex, its vibrations, and single points in four functionals, in PySCF, 2 runs (39 atoms): 26,917 to 28,335 s each on 32 vCPUs (Intel Xeon)."]}